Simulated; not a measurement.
{"reaction": "IrCl(CO)3 + (CH3)3CNH2 → Ir((CH3)3CNH)(CO)3 + HCl", "what": "Protolysis in the gas: the (CH3)3CNH of (CH3)3CNH2 takes the place of Cl on Ir, and that leaves with its H.", "about": "One reaction of two uncharged molecules in the gas. The first is a precursor for atomic layer or chemical vapour deposition, a fragment of one or the product of its earlier exchanges, and the other a co-reactant, etchant, by-product or radical that it may meet. Such reactions run where doses overlap, and are only analogues of those on a surface. The reaction was listed by rule, so the same pair may react faster in another way, and its molecules may never have been made. Each is taken as a monomer, though some, such as BH3 and many of Al's, dimerise. Formulas show which atoms are joined, and no multiple bonds.", "method": {"program": "PySCF 2.15.1, in Gaussian basis sets with density fitting. Elements beyond Kr have scalar-relativistic core potentials, and lighter ones no relativity.", "search": "The learned potential OrbMol-v2 searched each molecule's shapes, conformers and spins. It sought the path from random guesses with the bonds half made, and by drawing the free molecules together, and followed each saddle down on both sides. Isomers of one complex are taken to interconvert freely.", "structures": "The lowest few forms of each molecule and the lowest path's saddles were relaxed in ωB97X-D3(BJ), in def2-TZVP with def2-SVP on C and H. So were that path's intermediates, and the reactants' complex and the deepest one where the potential binds them by over 34 kJ/mol, in one whole spin. That functional also gave the harmonic vibrations (by finite differences), the dipoles, the Mayer bond orders and the Hirshfeld charges, whose free atoms are spherical, spin-restricted Hartree–Fock ones.", "energies": "Single points on those structures in def2-TZVPD, with no counterpoise correction. ωB97M-V is the main method, and each molecule has the spin that is lowest in it. Open shells are unrestricted, and so is a singlet saddle, pair's complex or molecule with a partly filled d shell, where ωB97X-D3(BJ) finds that lower. Those states were tested for stability only in that functional, from which the others start. The d⁰ molecules of Cr, Ru and Os were tested too, unless a doubt says otherwise, but are taken as open shells only where all four functionals prefer that by 8 kJ/mol or more, since exact exchange favours it. Other singlet molecules are restricted and untested. r²SCAN has no exact exchange, and usually puts barriers too low. Spin–orbit coupling is left out, but for the levels of free O, OH and halogen atoms, which are from separate first-order PBE0 runs in our DFT code.", "thermal_terms": "Ideal gases at 1 bar, of rigid rotors with unscaled harmonic vibrations, each in one conformer. The entropy of modes under about 100 cm⁻¹ is damped by Grimme's formula. All the methods share these terms.", "rates": "Transition-state theory from the free reactants over each saddle, with Eckart's tunnelling. That is in series with their meeting, as hard spheres 5 Å across, and with the products' parting, by detailed balance with such a meeting (or for a single product, with its falling apart at kT/h). They're forward rates, in the limit of high pressure, with any complex in a steady state. An error of 10 kJ/mol changes one eightfold at 300 °C. The shared entropies' error can be tenfold too, and isn't in the spread."}, "known_errors": ["Against measurements on small molecules, ωB97M-V missed three of our five marks. Its reaction enthalpies are off by 7 kJ/mol on average (8%) in 27 cases with no transition metal, which passed, and by 20 (24%) in 14 with one, which missed. Its 16 rates of abstraction are off threefold on average, which passed. Its 12 other rates are off twentyfold, and their changes between like cases by 106%, which missed. The worst are its only two of transition metals: Ti(NMe2)4 with NH3 is ten million times too slow, for no known reason, and Fe(CO)4 with H2, which changes spin, 20,000 times too fast. Its 20 activation energies are off by 7 kJ/mol (42%), which missed. In that order CCSD(T), which lacks that Ti case, is off by 6%, 16%, elevenfold, eightfold and 21%. Four more cases have no calculated rate. Nearly all the rates are of silanes and germanes, and none is of Mo, W, Ru, Rh or Ir, nor of an exchange between centres, a silylation, an addition to an oxo or a transfer of O.", "In 47 random cases with a rate, most of them small, a separate search from other random starts gave one over ten times higher in 1 (2%), by 300,000 times, and over ten times lower in 2.", "DFT refines only the potential's lowest saddle for a stage, unless that fails. "], "molecules": {"IrCl(CO)3": {"spin": "singlet", "reacting_bonds": ["Ir–Cl 2.33 Å, order 0.75"], "charges_e": ["Ir -0.00"], "dipole_D": 2.78, "symmetry_number": 2}, "(CH3)3CNH2": {"spin": "singlet", "reacting_bonds": ["H–N 1.02 Å, order 0.99"], "dipole_D": 1.29, "symmetry_number": 1}, "Ir((CH3)3CNH)(CO)3": {"spin": "singlet", "reacting_bonds": ["Ir–N 1.97 Å, order 0.83"], "charges_e": ["Ir +0.04"], "dipole_D": 1.48, "symmetry_number": 1}, "HCl": {"spin": "singlet", "reacting_bonds": ["H–Cl 1.28 Å, order 0.99"], "dipole_D": 1.26, "symmetry_number": 1}}, "reaction_enthalpy_at_298_K_kJ_mol": {"ωB97M-V": 99.5, "PW6B95-D3(BJ)": 94.6, "PBE0-D3(BJ)": 89.2, "r²SCAN-D4": 79.0, "range": "20.5 kJ/mol, 23% of their mean size", "signs": "agree"}, "of_which_zero_point_kJ_mol": -11.0, "reaction_entropy_at_298_K_J_mol_K": -32.6, "ωB97M-V_reaction_free_energy_at_1_bar_kJ_mol": {"100 °C": 112.1, "200 °C": 115.8, "300 °C": 119.4, "400 °C": 123.0}, "paths": [{"whole_spin": "singlet", "tries": 72, "path": "The lowest found. A lower one may exist.", "stages": [{"no_barrier": "On the potential the free products can fall together into the reactants' complex with no barrier. ωB97X-D3(BJ) single points at 21 places on that approach, from +6 to -152 kJ/mol over those molecules in their lowest spins, show none over 4 kJ/mol, though one between two of them wouldn't show, and that functional and basis tend to bind more than ωB97M-V does."}], "lowest_complexes_found": [{"what": "the reactants' complex", "enthalpy_over_the_free_reactants_at_298_K_kJ_mol": {"ωB97M-V": -35.2, "PW6B95-D3(BJ)": -29.3, "PBE0-D3(BJ)": -41.4, "r²SCAN-D4": -46.7, "range": "17.4 kJ/mol, 46% of their mean size", "signs": "agree"}, "entropy_at_298_K_J_mol_K": -169.5, "parting": ["Ir–Cl 2.39 Å, order 0.68", "H–N 1.02 Å, order 0.96"], "forming": ["Ir–N 2.35 Å, order 0.18", "H–Cl 2.82 Å, order 0.00"], "charge_on_the_first_reactants_atoms_e": -0.22}]}], "rates": {"no_saddle": "The methods enter only by the reaction's free energy, so their agreement says nothing of the rate's error.", "°C": [100, 200, 300, 400], "log10_rate_constant_cm3_per_molecule_and_s": {"ωB97M-V": [-25.1, -22.1, -20.2, -18.8], "PW6B95-D3(BJ)": [-24.4, -21.6, -19.8, -18.4], "PBE0-D3(BJ)": [-23.7, -21.0, -19.3, -18.0], "r²SCAN-D4": [-22.2, -19.9, -18.3, -17.2], "range": [2.9, 2.2, 1.9, 1.6]}, "ωB97M-V_log10_chance_per_collision": [-15.6, -12.7, -10.8, -9.4], "ωB97M-V_limited_at_300_°C_by": "the products' parting, so this is only a ceiling, and the need to line up can make the real rate far lower"}, "run_times": ["search over shapes, conformers and spins, with the learned potential OrbMol-v2, 4 runs (2 to 22 atoms): 10 to 182 s each on 4 vCPUs (AMD EPYC).", "ωB97X-D3(BJ) relaxations and vibrations, and single points in four functionals, in PySCF, 2 runs (8 to 22 atoms): 2,331 to 3,676 s each on 16 vCPUs (Intel Xeon).", "ωB97X-D3(BJ) relaxations and vibrations, and single points in four functionals, in PySCF, 2 runs (2 to 16 atoms): 8 to 340 s each on 4 vCPUs (AMD EPYC).", "search for a reaction's path, with the learned potential OrbMol-v2 (24 atoms): 1,226 s on 16 vCPUs (AMD EPYC).", "ωB97X-D3(BJ) single points along a path, in PySCF (24 atoms): 951 s on 16 vCPUs (AMD EPYC).", "ωB97X-D3(BJ) relaxation of a complex, its vibrations, and single points in four functionals, in PySCF (24 atoms): 3,400 s on 16 vCPUs (Intel Xeon)."]}